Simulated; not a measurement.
{"material": "R-3c LaCuO₃(10-14) on Pn-3m SiC₂N₄(110)", "family": "metals on semiconductors and insulators", "design": {"substrate": "SiC2N4", "film": "LaCuO3", "fit": 1}, "method": "One abrupt interface between two stoichiometric slabs in vacuum, at 0 K, with the film strained to the substrate. Indices are on the axes of each space group's standard setting. Each crystal was relaxed beforehand in r²SCAN+rVV10 in VASP. The learned potential PET-MAD ranked its faces and endings, and with D3 chose the arrangement, and but for magnetic metals and some other magnets set the film's thinning and inner displacements and each slab's far face, which DFT holds as they are. r²SCAN+rVV10 in our DFT code (PAW, 480 eV, dipole correction) relaxed up to 6 Å on each side of the interface, and the same atoms of each slab alone, for up to three pairs of endings. The values are those of the pair with the highest work of separation less the cost of its two cuts, which is the potential's less what the bare slabs gain in DFT. Band edges are those of the unstrained bulk crystals in HSE06, plus any spin–orbit shift from r²SCAN in VASP, lined up by the atoms' potentials in each slab's middle, and followed to the interface along any field there.", "check_against_measurements": {"summary": "The barriers were compared with published measurements on 249 pairs, whatever face was measured and with a pair's two barriers related by its measured gap, and were 0.45 eV off for electrons and 0.53 for holes (root mean square), with the largest misses on wide gaps. Their differences between two substrates under one metal beat predicting none, though for electrons only narrowly without the gaps of over 5 eV, but those between two metals on one substrate didn't: they were 0.44 eV off against 0.38, though 70% of those measured at 0.2 eV or more had the right sign. The works were compared with those of 62 pairs, mostly from liquid drops on ceramics or glass and then raised by 28% (the median by which the solid metals' calculated surface energies exceed their liquids' measured surface tensions), and were 0.76 J/m² too high on average, most of all on nitrides, SiC and diamond, and their differences were worse than predicting none (1.04 against 0.54 J/m²). The dipole is unchecked. Where two metals' barriers were calculated to differ by 0.65 eV or more, the measured difference was typically a third of that, so a ranking of metals is the calculation's, and may not hold in real contacts. The 25 electron barriers that were calculated at 0.6 eV or less, with 1.5 eV or more for holes, were 0.5 eV too low on average. About a fifth of the library was added after this comparison: most of its magnets, ordered alloys and semimetals, every crystal of over 24 atoms, and those with Pr, Nd or a noble gas. Eleven electron barriers with those metals, seven of them Cr's, were then 0.77 eV off, or 0.43 without Cr on BN, which was 2.2 eV too low. Three more were stopped unfinished.", "properties": {"electron barrier": {"bar": "missed, with an error in a change of substrate of 0.63 eV, against a bar of 0.40 and 1.31 for predicting no change", "least_change_taken_as_resolved": "0.65 eV"}, "hole barrier": {"bar": "missed, with an error in a change of substrate of 0.80 eV, against a bar of 0.40 and 1.71 for predicting no change", "least_change_taken_as_resolved": "0.8 eV"}}, "failed": {"a barrier's change between two metals on one substrate": "an error of 0.44 eV, against a bar of 0.40 and 0.38 for predicting no change", "work of separation": "an error in a change of 1.04 J/m², against a bar of 0.45 and 0.54 for predicting no change"}}, "known_limit": "Against measurements of liquid metals on crystals with a gap, this method's works of separation did worse than predicting no change. They are those of ideal, clean faces, and can be many times the measured ones, above all on diamond, SiC and nitrides.", "warnings": ["Nothing tests how far the two crystals would react in time, or whether this interface could be grown. Other faces, endings or oxygen contents can give very different values."], "caution": "Some of these results are doubtful; see the notes after them.", "substrate": {"formula": "SiC2N4", "space_group": "Pn-3m", "lattice_lengths_A": [6.639, 6.639, 6.639], "face": "(110)", "cells_in_the_ending": 1, "outer_planes_before_relaxing": "N, C at 1.0 Å, N at 2.0 Å (the cut goes through a plane of N₂, and leaves it partly filled, with N)", "on_the_relaxed_bare_face": "each element's outermost atom lies at a depth of 0.0 Å for N, 0.0 Å for C and 1.1 Å for Si", "hse06_gap_eV": 5.56, "r2scan_rvv10_gap_without_spin_orbit_coupling_eV": 4.79, "spin_orbit_coupling_included": false, "bare_ionisation_energy_eV": 7.38, "bare_electron_affinity_eV": 1.82}, "film": {"formula": "LaCuO3", "space_group": "R-3c", "lattice_lengths_A": [5.47, 5.47, 13.144], "face": "(10-14)", "cells_in_the_ending": 1, "outer_planes_before_relaxing": "O₂, La₂Cu₂O₂ at 1.2 Å, O₄ at 2.6 Å (the cut goes through a plane of O₄, and leaves it partly filled, with O₂)", "on_the_relaxed_bare_face": "each element's outermost atom lies at a depth of 0.0 Å for O, 0.9 Å for Cu and 1.0 Å for La", "note": "The lattice lengths are the unstrained crystal's, and the bare levels the strained film's.", "bare_work_function_eV": 6.01}, "fit": "3 cells of LaCuO₃(10-14) on 2 of SiC₂N₄(110), with [3-2-1-1] along [1-10], in 124.7 Å² and 262 atoms; the film is strained by −0.3% and −0.9% in the plane and +0.6% along its normal", "values": {"electron_barrier_eV": 4.18, "hole_barrier_eV": 1.38, "work_of_separation_J_per_m2": 0.71, "shortest_distance_across_A": 1.6, "interface_dipole_eV": 0.01}, "standard_errors": {"work_of_separation_J_per_m2": 0.04, "electron_barrier_eV": 0.19, "hole_barrier_eV": 0.19, "interface_dipole_eV": 0.19}, "definitions": {"electron_barrier_eV": "The substrate's conduction edge less the Fermi level.", "hole_barrier_eV": "The Fermi level less the substrate's valence edge.", "work_of_separation_J_per_m2": "The energy to part the interface into two relaxed slabs, with the film still strained.", "shortest_distance_across_A": "The shortest distance between an atom of the substrate and one of the film.", "interface_dipole_eV": "How far joining raises the film's levels against the substrate's, from where a common vacuum level puts them.", "standard_errors": "Rough allowances for tied endings, a field in a slab, charge in r²SCAN's bands or a semimetal's gap on the k-mesh. They aren't statistical, and leave out the method's own error."}, "search": ["the learned potential PET-MAD, with D3's dispersion, relaxed 32 placings of 2 pairs of endings, and has a work of separation of 0.70 J/m² for this one", "SiC₂N₄ ends, before relaxing and in one cell of its face, in N, C at 1.0 Å, N at 2.0 Å (the cut goes through a plane of N₂, and leaves it partly filled, with N)", "LaCuO₃ ends, before relaxing and in one cell of its face, in O₂, La₂Cu₂O₂ at 1.2 Å, O₄ at 2.6 Å (the cut goes through a plane of O₄, and leaves it partly filled, with O₂)"], "other_endings": ["in the same DFT with LaCuO₃ ending in O₂, La₂Cu₂O₂ at 1.5 Å, O₄ at 2.8 Å (the cut goes through a plane of O₄, and leaves it partly filled, with O₂), which ranks 0.04 J/m² behind: electron barrier 4.00 eV, hole barrier 1.56 eV, dipole +0.16 eV and work of separation 0.80 J/m², with a bare work function of 5.98 eV for LaCuO₃ and O–Si nearest across (its joined cell's furthest atom, of N, moved 2.22 Å; less sure, for a field in a slab, states deep in a bare slab's gap, a rearranged joined cell and a rearranged bare slab)", "another pair of endings ties with the first, in this ranking or in the potential's alone, so its values could have come first"], "bonding": "shortest distance across 1.60 Å (O–Si, the film's atom first); contacts within 1.17 times their covalent radii and 0.7 Å of both atoms' shortest: O–Si 1.6 per nm² at 1.60–1.61 Å, Cu–N 1.6 per nm² at 1.92–2.08 Å, La–N 1.6 per nm² at 3.02–3.16 Å", "structure": {"cell_A": [[0.0, 9.39, 0.0], [-13.279, 0.0, 0.0], [0.0, 0.0, 46.08]], "symbols": "N C N Si Si C C N N N N N N C C N N Si Si C C N N N N N N C C N N Si Si C C N N N N N N C C N N Si Si C C N N N N N C N N C N Si Si C C N N N N N N C C N N Si Si C C N N N N N N C C N N Si Si C C N N N N N N C C N N Si Si C C N N N N N C N O O La La Cu Cu O O O O O O La La Cu Cu O O O O O O La La Cu Cu O O O O O O La La Cu Cu O O O O O O La La Cu Cu O O O O O O La La Cu Cu O O O O O O La La Cu Cu O O O O O O La La Cu Cu O O O O O O La La Cu Cu O O O O O O La La Cu Cu O O O O O O La La Cu Cu O O O O O O La La Cu Cu O O O O O O La La Cu Cu O O O O O O La La Cu Cu O O O O O O La La Cu Cu O O O O", "substrate_atoms": 112, "positions_from_the_learned_potential_A": [[-4.81, 4.97, 7.12], [-5.18, 5.06, 8.23], [-5.51, 5.14, 9.46], [-6.69, 5.15, 10.56], [-2.95, 0.44, 11.09], [-1.91, 7.36, 10.69], [-1.57, 2.67, 10.45], [-2.76, 8.24, 10.94], [-1.18, 6.46, 10.48], [-1.98, 1.5, 10.34], [-1.09, 3.74, 10.53], [-4.21, 1.0, 11.99], [-6.12, 5.23, 12.15], [-4.94, 0.45, 12.82], [-5.18, 4.98, 12.88], [-5.67, 0.0, 13.62], [-4.29, 4.69, 13.62], [-6.64, 0.0, 14.99], [-3.32, 4.69, 14.99], [-1.66, 2.35, 14.99], [-1.66, 7.04, 14.99], [-2.35, 3.33, 14.99], [-0.97, 1.37, 14.99], [-2.35, 6.06, 14.99], [-0.97, 8.02, 14.99], [-4.29, 4.69, 16.36], [-5.67, 0.0, 16.36], [-4.98, 4.69, 17.34], [-4.98, 0.0, 17.34], [-5.67, 4.69, 18.32], [-4.29, 0.0, 18.32], [-6.64, 4.69, 19.68], [-3.32, 0.0, 19.68], [-1.66, 7.04, 19.68], [-1.66, 2.35, 19.68], [-2.35, 8.02, 19.68], [-0.97, 6.06, 19.68], [-2.35, 1.37, 19.68], [-0.97, 3.33, 19.68], [-4.36, 0.03, 21.01], [-5.64, 4.72, 21.04], [-5.51, 0.1, 21.33], [-5.18, 4.44, 22.11], [-6.66, 0.21, 21.72], [-4.75, 4.17, 23.21], [-6.97, 9.27, 23.37], [-3.3, 4.18, 24.12], [-1.74, 1.98, 23.66], [-2.23, 6.74, 23.47], [-2.29, 3.01, 23.39], [-1.17, 0.92, 23.92], [-2.6, 5.73, 24.0], [-1.88, 7.77, 22.91], [-5.45, 9.1, 24.08], [-4.6, 0.13, 24.82], [-3.74, 0.46, 25.62], [-11.44, 4.97, 7.12], [-11.82, 5.06, 8.23], [-12.14, 5.14, 9.46], [-0.05, 5.15, 10.56], [-9.59, 0.44, 11.09], [-8.55, 7.36, 10.69], [-8.21, 2.67, 10.45], [-9.4, 8.24, 10.94], [-7.82, 6.46, 10.48], [-8.62, 1.5, 10.34], [-7.73, 3.74, 10.53], [-10.85, 1.0, 11.99], [-12.75, 5.23, 12.15], [-11.58, 0.45, 12.82], [-11.82, 4.98, 12.88], [-12.31, 0.0, 13.62], [-10.92, 4.69, 13.62], [0.0, 0.0, 14.99], [-9.96, 4.69, 14.99], [-8.3, 2.35, 14.99], [-8.3, 7.04, 14.99], [-8.99, 3.33, 14.99], [-7.61, 1.37, 14.99], [-8.99, 6.06, 14.99], [-7.61, 8.02, 14.99], [-10.92, 4.69, 16.36], [-12.31, 0.0, 16.36], [-11.62, 4.69, 17.34], [-11.62, 0.0, 17.34], [-12.31, 4.69, 18.32], [-10.92, 0.0, 18.32], [0.0, 4.69, 19.68], [-9.96, 0.0, 19.68], [-8.3, 7.04, 19.68], [-8.3, 2.35, 19.68], [-8.99, 8.02, 19.68], [-7.61, 6.06, 19.68], [-8.99, 1.37, 19.68], [-7.61, 3.33, 19.68], [-10.96, 0.04, 21.05], [-12.32, 4.69, 21.08], [-12.14, 9.37, 21.31], [-11.87, 4.47, 22.17], [-0.05, 9.36, 21.59], [-11.44, 4.25, 23.29], [-0.62, 8.9, 23.13], [-10.02, 4.56, 24.18], [-8.39, 2.21, 23.95], [-8.56, 6.91, 23.6], [-8.88, 3.31, 23.9], [-7.91, 1.1, 24.08], [-9.34, 5.99, 23.57], [-7.79, 7.82, 23.59], [-12.58, 8.21, 23.92], [-12.53, 7.33, 24.76], [-12.42, 6.47, 25.63], [-12.79, 1.72, 38.96], [-12.18, 5.98, 38.96], [-1.44, 0.65, 37.94], [-12.55, 3.81, 37.94], [-9.09, 3.73, 38.01], [-11.52, 0.75, 38.01], [-12.67, 8.6, 37.93], [-1.3, 5.26, 37.93], [-1.46, 2.89, 36.92], [-10.43, 4.53, 36.92], [-3.64, 0.11, 36.34], [-12.32, 1.56, 36.34], [-10.26, 2.31, 35.27], [-12.47, 8.56, 35.27], [-0.32, 2.31, 35.24], [-11.36, 5.42, 35.24], [-12.66, 3.99, 35.26], [-1.23, 0.6, 35.26], [-10.24, 4.44, 34.06], [-1.61, 3.03, 34.05], [-12.47, 1.75, 33.76], [-3.4, 0.04, 33.76], [-1.39, 0.77, 32.53], [-12.45, 3.9, 32.53], [-9.13, 3.9, 32.53], [-11.34, 0.77, 32.53], [-12.66, 8.74, 32.53], [-1.17, 5.32, 32.53], [-1.33, 2.94, 31.34], [-10.45, 4.62, 31.32], [-3.62, 0.17, 31.04], [-12.2, 1.64, 30.99], [-10.2, 2.38, 29.77], [-12.42, 8.64, 29.84], [-0.25, 2.35, 29.78], [-11.35, 5.5, 29.82], [-12.65, 4.05, 29.74], [-1.16, 0.69, 29.89], [-10.24, 4.6, 28.61], [-1.65, 3.09, 28.64], [-12.37, 1.85, 28.09], [-3.31, 0.24, 28.22], [-1.26, 0.76, 26.97], [-12.5, 4.07, 27.11], [-0.29, 7.14, 27.14], [-11.17, 0.78, 27.08], [-12.5, 8.83, 27.22], [-1.26, 5.5, 27.33], [-1.05, 2.98, 26.12], [-10.35, 4.61, 25.74], [-3.94, 4.85, 38.96], [-3.32, 9.11, 38.96], [-5.87, 3.78, 37.94], [-3.7, 6.94, 37.94], [-0.24, 6.86, 38.01], [-2.67, 3.88, 38.01], [-3.81, 2.34, 37.93], [-5.73, 8.39, 37.93], [-5.89, 6.02, 36.92], [-1.58, 7.66, 36.92], [-8.06, 3.24, 36.34], [-3.47, 4.69, 36.34], [-1.41, 5.44, 35.27], [-3.62, 2.3, 35.27], [-4.75, 5.44, 35.24], [-2.5, 8.55, 35.24], [-3.81, 7.12, 35.26], [-5.65, 3.73, 35.26], [-1.39, 7.57, 34.06], [-6.04, 6.16, 34.05], [-3.61, 4.88, 33.76], [-7.82, 3.17, 33.76], [-5.81, 3.9, 32.53], [-3.6, 7.03, 32.53], [-0.28, 7.03, 32.53], [-2.49, 3.9, 32.53], [-3.81, 2.48, 32.53], [-5.6, 8.45, 32.53], [-5.72, 6.09, 31.38], [-1.6, 7.76, 31.32], [-8.07, 3.3, 31.02], [-3.36, 4.78, 31.01], [-1.36, 5.53, 29.83], [-3.56, 2.38, 29.95], [-4.67, 5.46, 29.83], [-2.46, 8.66, 29.8], [-3.7, 7.16, 29.66], [-5.64, 3.81, 29.96], [-1.23, 7.74, 28.69], [-5.99, 6.16, 28.76], [-3.68, 4.68, 28.17], [-7.83, 3.26, 28.28], [-5.81, 4.09, 27.04], [-3.59, 7.14, 27.08], [-4.73, 0.96, 27.2], [-2.37, 3.87, 27.08], [-3.68, 3.85, 25.64], [-5.76, 8.5, 27.32], [-5.52, 6.2, 26.08], [-1.62, 7.96, 26.11], [-8.37, 7.98, 38.96], [-7.75, 2.85, 38.96], [-10.29, 6.9, 37.94], [-8.12, 0.68, 37.94], [-4.66, 0.6, 38.01], [-7.09, 7.01, 38.01], [-8.24, 5.47, 37.93], [-10.15, 2.13, 37.93], [-10.31, 9.15, 36.92], [-6.0, 1.4, 36.92], [-12.49, 6.37, 36.34], [-7.9, 7.82, 36.34], [-5.84, 8.57, 35.27], [-8.04, 5.43, 35.27], [-9.17, 8.57, 35.24], [-6.93, 2.29, 35.24], [-8.23, 0.86, 35.26], [-10.08, 6.86, 35.26], [-5.81, 1.31, 34.06], [-10.46, 9.29, 34.05], [-8.04, 8.01, 33.76], [-12.25, 6.3, 33.76], [-10.24, 7.03, 32.53], [-8.02, 0.77, 32.53], [-4.71, 0.77, 32.53], [-6.92, 7.03, 32.53], [-8.23, 5.61, 32.53], [-10.03, 2.19, 32.53], [-10.15, 9.19, 31.39], [-6.02, 1.52, 31.36], [-12.46, 6.45, 31.04], [-7.79, 7.86, 30.99], [-5.77, 8.59, 29.83], [-8.04, 5.48, 29.81], [-9.09, 8.61, 29.85], [-6.88, 2.37, 29.82], [-8.09, 0.88, 29.73], [-10.06, 6.94, 29.87], [-5.52, 1.45, 28.78], [-10.36, 9.37, 28.78], [-8.08, 7.91, 28.18], [-12.26, 6.39, 28.31], [-10.19, 7.1, 27.15], [-7.97, 0.78, 27.14], [-9.08, 3.93, 27.05], [-6.83, 7.02, 27.09], [-8.11, 5.59, 27.01], [-9.93, 2.23, 27.16], [-9.92, 9.13, 26.15], [-6.05, 1.87, 26.28]], "relaxed_positions_A": [[-4.81, 4.97, 7.12], [-5.18, 5.06, 8.23], [-5.51, 5.14, 9.46], [-6.69, 5.15, 10.56], [-2.95, 0.44, 11.09], [-1.91, 7.36, 10.69], [-1.57, 2.67, 10.45], [-2.76, 8.24, 10.94], [-1.18, 6.46, 10.48], [-1.98, 1.5, 10.34], [-1.09, 3.74, 10.53], [-4.21, 1.0, 11.99], [-6.12, 5.23, 12.15], [-4.94, 0.45, 12.82], [-5.18, 4.98, 12.88], [-5.67, 0.0, 13.62], [-4.29, 4.69, 13.62], [-6.64, 0.0, 14.99], [-3.32, 4.69, 14.99], [-1.66, 2.35, 14.99], [-1.66, 7.04, 14.99], [-2.35, 3.33, 14.99], [-0.97, 1.37, 14.99], [-2.35, 6.06, 14.99], [-0.97, 8.02, 14.99], [-4.29, 4.69, 16.36], [-5.67, 0.0, 16.36], [-4.98, 4.69, 17.34], [-4.98, 0.0, 17.34], [-5.67, 4.69, 18.32], [-4.29, 0.0, 18.32], [-6.64, 4.69, 19.68], [-3.32, 0.0, 19.68], [-1.66, 7.04, 19.68], [-1.66, 2.35, 19.68], [-2.35, 8.02, 19.68], [-0.97, 6.06, 19.68], [-2.35, 1.37, 19.68], [-0.97, 3.33, 19.68], [-4.36, 0.05, 20.99], [-5.66, 4.71, 21.04], [-5.51, 0.14, 21.33], [-5.22, 4.39, 22.12], [-6.66, 0.25, 21.71], [-4.79, 4.09, 23.21], [-7.0, 9.31, 23.36], [-3.32, 4.19, 24.1], [-1.72, 1.97, 23.72], [-2.29, 6.78, 23.36], [-2.29, 2.99, 23.45], [-1.11, 0.94, 23.98], [-2.66, 5.72, 23.8], [-1.96, 7.85, 22.89], [-5.51, 9.11, 24.12], [-4.64, 0.16, 24.84], [-3.75, 0.52, 25.59], [-11.44, 4.97, 7.12], [-11.82, 5.06, 8.23], [-12.14, 5.14, 9.46], [-0.05, 5.15, 10.56], [-9.59, 0.44, 11.09], [-8.55, 7.36, 10.69], [-8.21, 2.67, 10.45], [-9.4, 8.24, 10.94], [-7.82, 6.46, 10.48], [-8.62, 1.5, 10.34], [-7.73, 3.74, 10.53], [-10.85, 1.0, 11.99], [-12.75, 5.23, 12.15], [-11.58, 0.45, 12.82], [-11.82, 4.98, 12.88], [-12.31, 0.0, 13.62], [-10.92, 4.69, 13.62], [0.0, 0.0, 14.99], [-9.96, 4.69, 14.99], [-8.3, 2.35, 14.99], [-8.3, 7.04, 14.99], [-8.99, 3.33, 14.99], [-7.61, 1.37, 14.99], [-8.99, 6.06, 14.99], [-7.61, 8.02, 14.99], [-10.92, 4.69, 16.36], [-12.31, 0.0, 16.36], [-11.62, 4.69, 17.34], [-11.62, 0.0, 17.34], [-12.31, 4.69, 18.32], [-10.92, 0.0, 18.32], [0.0, 4.69, 19.68], [-9.96, 0.0, 19.68], [-8.3, 7.04, 19.68], [-8.3, 2.35, 19.68], [-8.99, 8.02, 19.68], [-7.61, 6.06, 19.68], [-8.99, 1.37, 19.68], [-7.61, 3.33, 19.68], [-10.97, 0.05, 21.02], [-12.29, 4.69, 21.05], [-12.15, 9.41, 21.32], [-11.8, 4.46, 22.12], [-0.04, 9.4, 21.63], [-11.31, 4.22, 23.2], [-0.65, 8.9, 23.16], [-10.0, 4.56, 24.24], [-8.35, 2.3, 23.95], [-8.64, 7.0, 23.69], [-8.74, 3.44, 23.93], [-7.94, 1.17, 24.03], [-9.45, 6.13, 23.89], [-7.86, 7.88, 23.49], [-12.62, 8.17, 23.93], [-12.55, 7.25, 24.74], [-12.42, 6.38, 25.57], [-12.82, 1.69, 38.98], [-12.2, 5.94, 38.98], [-1.46, 0.61, 37.96], [-12.57, 3.77, 37.96], [-9.12, 3.69, 38.03], [-11.54, 0.71, 38.03], [-12.69, 8.57, 37.95], [-1.32, 5.23, 37.95], [-1.49, 2.85, 36.94], [-10.45, 4.49, 36.94], [-3.66, 0.08, 36.36], [-12.35, 1.52, 36.36], [-10.29, 2.27, 35.3], [-12.49, 8.52, 35.29], [-0.34, 2.27, 35.26], [-11.38, 5.38, 35.26], [-12.69, 3.96, 35.28], [-1.25, 0.57, 35.28], [-10.27, 4.4, 34.08], [-1.64, 2.99, 34.07], [-12.49, 1.72, 33.78], [-3.42, 0.0, 33.78], [-1.41, 0.74, 32.55], [-12.47, 3.86, 32.55], [-9.16, 3.86, 32.55], [-11.37, 0.74, 32.55], [-12.69, 8.71, 32.55], [-1.2, 5.28, 32.55], [-1.37, 2.9, 31.35], [-10.45, 4.6, 31.34], [-3.65, 0.13, 31.06], [-12.24, 1.6, 31.03], [-10.22, 2.35, 29.78], [-12.44, 8.61, 29.84], [-0.27, 2.33, 29.79], [-11.37, 5.47, 29.84], [-12.65, 4.02, 29.77], [-1.21, 0.68, 29.89], [-10.26, 4.58, 28.63], [-1.66, 3.13, 28.65], [-12.39, 1.8, 28.1], [-3.35, 0.23, 28.2], [-1.27, 0.73, 26.99], [-12.56, 4.06, 27.12], [-0.31, 7.13, 27.12], [-11.18, 0.76, 27.07], [-12.5, 8.76, 27.23], [-1.34, 5.55, 27.32], [-1.1, 2.96, 26.15], [-10.42, 4.49, 25.78], [-3.97, 4.82, 38.98], [-3.35, 9.07, 38.98], [-5.89, 3.74, 37.96], [-3.72, 6.9, 37.96], [-0.26, 6.82, 38.03], [-2.69, 3.84, 38.03], [-3.84, 2.31, 37.95], [-5.75, 8.36, 37.95], [-5.91, 5.98, 36.94], [-1.6, 7.62, 36.94], [-8.09, 3.21, 36.36], [-3.5, 4.65, 36.36], [-1.44, 5.4, 35.3], [-3.64, 2.26, 35.29], [-4.77, 5.4, 35.26], [-2.53, 8.51, 35.26], [-3.83, 7.09, 35.28], [-5.68, 3.7, 35.28], [-1.41, 7.53, 34.08], [-6.06, 6.12, 34.07], [-3.64, 4.85, 33.78], [-7.85, 3.13, 33.78], [-5.84, 3.87, 32.55], [-3.62, 6.99, 32.55], [-0.3, 6.99, 32.55], [-2.52, 3.87, 32.55], [-3.83, 2.45, 32.55], [-5.62, 8.41, 32.55], [-5.76, 6.07, 31.39], [-1.61, 7.74, 31.34], [-8.09, 3.26, 31.05], [-3.38, 4.76, 31.03], [-1.38, 5.52, 29.83], [-3.59, 2.36, 29.94], [-4.7, 5.43, 29.85], [-2.48, 8.64, 29.81], [-3.71, 7.12, 29.65], [-5.67, 3.79, 30.0], [-1.26, 7.75, 28.68], [-5.99, 6.13, 28.76], [-3.74, 4.6, 28.19], [-7.85, 3.23, 28.3], [-5.85, 4.1, 27.03], [-3.58, 7.09, 27.06], [-4.74, 0.98, 27.17], [-2.44, 3.79, 27.1], [-3.65, 4.04, 25.65], [-5.77, 8.47, 27.31], [-5.57, 6.21, 26.05], [-1.63, 7.96, 26.07], [-8.39, 7.94, 38.98], [-7.77, 2.81, 38.98], [-10.32, 6.87, 37.96], [-8.15, 0.64, 37.96], [-4.69, 0.56, 38.03], [-7.12, 6.97, 38.03], [-8.27, 5.44, 37.95], [-10.18, 2.1, 37.95], [-10.34, 9.11, 36.94], [-6.03, 1.36, 36.94], [-12.51, 6.34, 36.36], [-7.92, 7.78, 36.36], [-5.86, 8.53, 35.3], [-8.07, 5.39, 35.29], [-9.2, 8.53, 35.26], [-6.96, 2.25, 35.26], [-8.26, 0.83, 35.28], [-10.1, 6.83, 35.28], [-5.84, 1.27, 34.08], [-10.49, 9.25, 34.07], [-8.07, 7.98, 33.78], [-12.28, 6.26, 33.78], [-10.26, 7.0, 32.55], [-8.05, 0.73, 32.55], [-4.73, 0.73, 32.55], [-6.94, 7.0, 32.55], [-8.26, 5.58, 32.55], [-10.05, 2.15, 32.55], [-10.18, 9.16, 31.39], [-6.04, 1.48, 31.37], [-12.49, 6.43, 31.05], [-7.81, 7.83, 31.01], [-5.78, 8.55, 29.82], [-8.06, 5.45, 29.81], [-9.11, 8.58, 29.87], [-6.9, 2.35, 29.83], [-8.12, 0.86, 29.75], [-10.1, 6.91, 29.87], [-5.56, 1.43, 28.75], [-10.38, 9.34, 28.78], [-8.1, 7.89, 28.19], [-12.3, 6.33, 28.3], [-10.22, 7.08, 27.15], [-7.96, 0.76, 27.16], [-9.1, 3.88, 27.06], [-6.86, 7.01, 27.08], [-8.12, 5.55, 27.04], [-9.93, 2.19, 27.21], [-9.93, 9.12, 26.15], [-6.06, 1.88, 26.26]], "largest_force_eV_per_A": 0.036}, "notes_on_the_results": {"warnings": ["The slab of SiC₂N₄ carries a field, by which its levels are put 1.13 eV higher at the interface than in its middle. The values are less sure for that.", "Alone, the slab of SiC₂N₄ has states deep in its gap, as a face that isn't fully reconstructed does. Its bare levels, the dipole and the work may therefore be far from a real surface's, and so may the line-up where the crystals hardly bond.", "The joined cell has rearranged, moving an atom of N in SiC₂N₄ by 4.0 Å and an atom of O in LaCuO₃ by 2.1 Å, and another search could end elsewhere.", "The crystals have begun to react or mix, and the values include that. These atoms have lost at least half of their shortest bonds to their own crystal, and are bonded to the other: 1 O of LaCuO₃ (from Cu to Si).", "Alone, the slab of SiC₂N₄ has rearranged, moving an atom of N by 3.6 Å. Its bare levels are that slab's, and the work is measured against it.", "In the joined cell, through much of the slab of SiC₂N₄, some distances between neighbours have changed by about 0.5 Å beyond any strain, so it may no longer have the structure that is named."]}, "run_times": ["structure search with the learned potential PET-MAD and D3 (262 atoms): 1,086 s on 16 vCPUs (AMD EPYC).", "r²SCAN+rVV10 potentials and edges of a bulk crystal in our DFT code (14 atoms): 5 s on 16 vCPUs (AMD EPYC).", "HSE06 band edges of a bulk crystal in our DFT code (14 atoms): 7 s on 16 vCPUs (AMD EPYC).", "r²SCAN+rVV10 relaxation of a slab in our DFT code, 5 runs (112 to 262 atoms): 336 to 1,064 s each on 16 vCPUs (Intel Xeon).", "r²SCAN+rVV10 single point of a slab in our DFT code, 2 runs (262 atoms): 446 to 540 s each on 60 vCPUs (AMD EPYC, Intel Xeon).", "r²SCAN+rVV10 single point of a slab in our DFT code, 3 runs (112 to 150 atoms): 155 to 380 s each on 16 vCPUs (Intel Xeon)."]}